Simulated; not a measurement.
{"reaction": "Al(CH3)2Cl + Zn(C2H5)2 → Al(C2H5)(CH3)2 + Zn(C2H5)Cl", "what": "Exchange of ligands in the gas: Cl on Al changes places with C2H5 on the Zn of Zn(C2H5)2.", "about": "One reaction of two uncharged molecules in the gas. The first is a precursor for atomic layer or chemical vapour deposition, a fragment of one or the product of its earlier exchanges, and the other a co-reactant, etchant, by-product or radical that it may meet. Such reactions run where doses overlap, and are only analogues of those on a surface. The reaction was listed by rule, so the same pair may react faster in another way, and its molecules may never have been made. Each is taken as a monomer, though some, such as BH3 and many of Al's, dimerise. Formulas show which atoms are joined, and no multiple bonds.", "method": {"program": "PySCF 2.15.1, in Gaussian basis sets with density fitting. Elements beyond Kr have scalar-relativistic core potentials, and lighter ones no relativity.", "search": "The learned potential OrbMol-v2 searched each molecule's shapes, conformers and spins. It sought the path from random guesses with the bonds half made, and by drawing the free molecules together, and followed each saddle down on both sides. Isomers of one complex are taken to interconvert freely.", "structures": "The lowest few forms of each molecule and the lowest path's saddles were relaxed in ωB97X-D3(BJ), in def2-TZVP with def2-SVP on C and H. So were that path's intermediates, and the reactants' complex and the deepest one where the potential binds them by over 34 kJ/mol, in one whole spin. That functional also gave the harmonic vibrations (by finite differences), the dipoles, the Mayer bond orders and the Hirshfeld charges, whose free atoms are spherical, spin-restricted Hartree–Fock ones.", "energies": "Single points on those structures in def2-TZVPD, with no counterpoise correction. ωB97M-V is the main method, and each molecule has the spin that is lowest in it. Open shells are unrestricted, and so is a singlet saddle, pair's complex or molecule with a partly filled d shell, where ωB97X-D3(BJ) finds that lower. Those states were tested for stability only in that functional, from which the others start. The d⁰ molecules of Cr, Ru and Os were tested too, unless a doubt says otherwise, but are taken as open shells only where all four functionals prefer that by 8 kJ/mol or more, since exact exchange favours it. Other singlet molecules are restricted and untested. r²SCAN has no exact exchange, and usually puts barriers too low. Spin–orbit coupling is left out, but for the levels of free O, OH and halogen atoms, which are from separate first-order PBE0 runs in our DFT code.", "CCSD(T)": "On restricted Hartree–Fock orbitals with a frozen core, in def2-TZVPP, plus MP2's change on going to def2-QZVPP. It isn't extrapolated to a complete basis. Transition metals' outer s and p shells, and the d shells of Ga to Br and In to I, are correlated in these valence bases with no counterpoise correction, which overbinds their saddles and complexes (by up to 26 kJ/mol, or 39%, in a few tests in MP2).", "thermal_terms": "Ideal gases at 1 bar, of rigid rotors with unscaled harmonic vibrations, each in one conformer. The entropy of modes under about 100 cm⁻¹ is damped by Grimme's formula. All the methods share these terms.", "rates": "Transition-state theory from the free reactants over each saddle, with Eckart's tunnelling. That is in series with their meeting, as hard spheres 5 Å across, and with the products' parting, by detailed balance with such a meeting (or for a single product, with its falling apart at kT/h). They're forward rates, in the limit of high pressure, with any complex in a steady state. An error of 10 kJ/mol changes one eightfold at 300 °C. The shared entropies' error can be tenfold too, and isn't in the spread."}, "known_errors": ["Against measurements on small molecules, ωB97M-V missed three of our five marks. Its reaction enthalpies are off by 7 kJ/mol on average (8%) in 27 cases with no transition metal, which passed, and by 20 (24%) in 14 with one, which missed. Its 16 rates of abstraction are off threefold on average, which passed. Its 12 other rates are off twentyfold, and their changes between like cases by 106%, which missed. The worst are its only two of transition metals: Ti(NMe2)4 with NH3 is ten million times too slow, for no known reason, and Fe(CO)4 with H2, which changes spin, 20,000 times too fast. Its 20 activation energies are off by 7 kJ/mol (42%), which missed. In that order CCSD(T), which lacks that Ti case, is off by 6%, 16%, elevenfold, eightfold and 21%. Four more cases have no calculated rate. Nearly all the rates are of silanes and germanes, and none is of Mo, W, Ru, Rh or Ir, nor of an exchange between centres, a silylation, an addition to an oxo or a transfer of O.", "In 47 random cases with a rate, most of them small, a separate search from other random starts gave one over ten times higher in 1 (2%), by 300,000 times, and over ten times lower in 2.", "DFT refines only the potential's lowest saddle for a stage, unless that fails. "], "molecules": {"Al(CH3)2Cl": {"spin": "singlet", "reacting_bonds": ["Al–Cl 2.11 Å, order 1.14"], "charges_e": ["Al +0.58"], "dipole_D": 2.18, "symmetry_number": 2}, "Zn(C2H5)2": {"spin": "singlet", "reacting_bonds": ["Zn–C 1.96 Å, order 0.97"], "charges_e": ["Zn +0.48"], "dipole_D": 0.13, "symmetry_number": 2}, "Al(C2H5)(CH3)2": {"spin": "singlet", "reacting_bonds": ["Al–C 1.96 Å, order 1.01"], "charges_e": ["Al +0.58"], "dipole_D": 0.1, "symmetry_number": 1}, "Zn(C2H5)Cl": {"spin": "singlet", "reacting_bonds": ["Zn–Cl 2.11 Å, order 1.02"], "charges_e": ["Zn +0.50"], "dipole_D": 2.61, "symmetry_number": 1}}, "reaction_enthalpy_at_298_K_kJ_mol": {"ωB97M-V": 11.2, "PW6B95-D3(BJ)": 10.4, "PBE0-D3(BJ)": 10.4, "r²SCAN-D4": 13.6, "CCSD(T)": 16.6, "range": "6.2 kJ/mol, 50% of their mean size", "signs": "agree"}, "of_which_zero_point_kJ_mol": -0.6, "reaction_entropy_at_298_K_J_mol_K": -0.2, "ωB97M-V_reaction_free_energy_at_1_bar_kJ_mol": {"100 °C": 11.3, "200 °C": 11.3, "300 °C": 11.3, "400 °C": 11.4}, "paths": [{"whole_spin": "singlet", "tries": 88, "path": "The lowest found. A lower one may exist.", "stages": [{"no_barrier": "On the potential the free reactants can fall together into an intermediate with both the old and the new bonds with no barrier. ωB97X-D3(BJ) single points at 20 places on that approach, from +3 to -93 kJ/mol over those molecules in their lowest spins, show none over 4 kJ/mol, though one between two of them wouldn't show, and that functional and basis tend to bind more than ωB97M-V does."}, {"no_barrier": "On the potential the free products can fall together into an intermediate with both the old and the new bonds with no barrier. ωB97X-D3(BJ) single points at 24 places on that approach, from +3 to -104 kJ/mol over those molecules in their lowest spins, show none over 4 kJ/mol, though one between two of them wouldn't show, and that functional and basis tend to bind more than ωB97M-V does."}], "lowest_complexes_found": [{"what": "the products' complex", "enthalpy_over_the_free_reactants_at_298_K_kJ_mol": {"ωB97M-V": -67.9, "PW6B95-D3(BJ)": -72.6, "PBE0-D3(BJ)": -71.4, "r²SCAN-D4": -72.4, "range": "4.7 kJ/mol, 7% of their mean size", "signs": "agree"}, "entropy_at_298_K_J_mol_K": -183.5, "parting": ["Al–Cl 2.27 Å, order 0.63", "Zn–C 3.47 Å, order 0.00"], "forming": ["Al–C 1.96 Å, order 1.03", "Zn–Cl 2.39 Å, order 0.49"], "other_bonds_between_the_two": ["C–Zn 2.12 Å, order 0.60"], "charge_on_the_first_reactants_atoms_e": -0.05}, {"what": "an intermediate with both the old and the new bonds", "enthalpy_over_the_free_reactants_at_298_K_kJ_mol": {"ωB97M-V": -64.5, "PW6B95-D3(BJ)": -67.0, "PBE0-D3(BJ)": -69.6, "r²SCAN-D4": -70.7, "range": "6.2 kJ/mol, 9% of their mean size", "signs": "agree"}, "entropy_at_298_K_J_mol_K": -177.9, "parting": ["Al–Cl 2.28 Å, order 0.58", "Zn–C 2.12 Å, order 0.57"], "forming": ["Al–C 2.15 Å, order 0.52", "Zn–Cl 2.36 Å, order 0.55"], "charge_on_the_first_reactants_atoms_e": -0.18}]}], "rates": {"no_saddle": "The methods enter only by the reaction's free energy, so their agreement says nothing of the rate's error.", "°C": [100, 200, 300, 400], "log10_rate_constant_cm3_per_molecule_and_s": {"ωB97M-V": [-11.1, -10.7, -10.5, -10.3], "PW6B95-D3(BJ)": [-11.0, -10.7, -10.4, -10.3], "PBE0-D3(BJ)": [-11.0, -10.7, -10.4, -10.3], "r²SCAN-D4": [-11.4, -11.0, -10.7, -10.5], "CCSD(T)": [-11.9, -11.3, -11.0, -10.7], "range": [0.9, 0.6, 0.6, 0.4]}, "ωB97M-V_log10_chance_per_collision": [-1.6, -1.3, -1.1, -0.9], "ωB97M-V_limited_at_300_°C_by": "the products' parting, so this is only a ceiling, and the need to line up can make the real rate far lower"}, "run_times": ["search over shapes, conformers and spins, with the learned potential OrbMol-v2, 4 runs (9 to 16 atoms): 19 to 41 s each on 4 vCPUs (AMD EPYC).", "ωB97X-D3(BJ) relaxations and vibrations, and single points in four functionals, in PySCF, 3 runs (9 to 16 atoms): 141 to 486 s each on 4 vCPUs (AMD EPYC).", "ωB97X-D3(BJ) relaxations and vibrations, and single points in four functionals, in PySCF (15 atoms): 303 s on 8 vCPUs (AMD EPYC).", "search for a reaction's path, with the learned potential OrbMol-v2 (25 atoms): 631 s on 16 vCPUs (Intel Xeon).", "ωB97X-D3(BJ) single points along a path, in PySCF, 2 runs (25 atoms): 422 to 594 s each on 8 vCPUs (AMD EPYC, Intel Xeon).", "ωB97X-D3(BJ) relaxation of a complex, its vibrations, and single points in four functionals, in PySCF, 3 runs (25 atoms): 2,059 to 3,056 s each on 8 vCPUs (AMD EPYC, Intel Xeon).", "CCSD(T) in a triple-zeta basis, and MP2 in that and a quadruple-zeta one, in PySCF, 2 runs (9 to 10 atoms): 167 to 350 s each on 8 vCPUs (AMD EPYC).", "CCSD(T) in a triple-zeta basis, and MP2 in that and a quadruple-zeta one, in PySCF, 2 runs (15 to 16 atoms): 735 to 1,568 s each on 16 vCPUs (AMD EPYC)."]}